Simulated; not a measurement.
{"film": "amorphous In–Ga–Zn oxide (In:Ga:Zn = 1:2:1)", "defect": "one H in an oxygen vacancy", "series": "Single H atoms in oxygen vacancies in amorphous In–Ga–Zn oxide (In:Ga:Zn = 1:2:1), from site to site", "method": "Plane-wave PAW DFT in our DFT code, at the one k-point (¼, ¼, ¼) and at the film's own fixed lattice. r²SCAN found the structures, with the middle of a smooth cutoff at 330 eV in the searches and then at 540 eV. HSE06, DD-PBE0 and HISS are single points at those structures, at 510 eV. DD-PBE0 has 1/ε∞ = 0.287 of exact exchange, by the film's calculated ε∞, and HISS is a double range-separated hybrid. An even number of electrons was relaxed without spin, and then tested for a lower magnetic state in r²SCAN, but in the hybrids only at saddles with a narrow gap. \"HSE06, relaxed\" is no single point, but has each structure converged again in HSE06. At each charge DFT relaxed starting structures about the site, and for a full shell that stayed there a learned potential proposed more. The lowest form at the site was taken, which needn't be the lowest in the cell. Where hops were searched, it then settled, step by step, into any lower minimum that it reaches with its electrons kept, either over less than 0.2 eV or, if that minimum is no hop away, by a way no higher than its lowest hop. Values are for the settled form unless they say otherwise. Only forms with the H on metal were searched, and a hydroxyl beside trapped electrons may lie lower. Further electrons count as the defect's if a metal within 4.2 Å of the H has a good share of them, so their trap may be a new bond beside it. Some starts at −1 moved metals or an O by 1 to 3 Å to make room for one, and how fast such a form arises is unknown. The learned potential followed up only the first round of those starts, and only where that gave a new or lower form. A hop moves an O or H by over 1.5 Å to another site, or changes what an H is bonded to. It keeps any trapped electrons at every minimum and saddle on its way, and in r²SCAN has a barrier back of at least 0.15 eV. Its barrier is r²SCAN's highest saddle over the start, with no zero-point energy or correction for images. Where it has several, those within 0.1 eV of that one were tested too, and some lower ones, as where its prefactor is large. Its rate adds the waiting time over any of them that lengthens the wait by a quarter or more in some method. An untested one may still be the slowest. A rate is along that one way, and counts no time in any minimum but the start. A hop's end may fall further. A single hop may be undone, so these aren't the activation energies of diffusion. Climbing-image nudged elastic bands (NEBs) ran towards the likeliest neighbouring minima. A saddle was sought at each hump, and any that converged was relaxed down both sides, until saddles, or NEBs with no hump, joined the two ends, or a few rounds had run. The lowest hops found are given, with each sort of end in turn. Rates are from harmonic transition-state theory with quantum modes and no thermal expansion, times Skodje and Truhlar's tunnelling factor for a parabolic barrier. A prefactor is one saddle's rate divided by exp(−barrier/kT), so it includes the zero-point energy, which the barrier leaves out. Every method's rate has r²SCAN's prefactor, in which any other mode within 15 cm⁻¹ of zero counts as 15. The modes are the whole cell's, at the lower cutoff. Structures and charges are r²SCAN's. In, Ga and Zn count as bonded to O within 2.65, 2.35 and 2.5 Å, and to H within 2.45, 2.2 and 2.25. A bond to O is broken or made if it passes that by 0.15 Å on both sides. Coordinates are in Å from the O, the vacant site, the H or the middle of two H.", "film's_making": "The film is modelled by 8 cubic, periodic and stoichiometric cells of 171 atoms, with no surface and no hydrogen of their own. A learned potential cooled each from a melt, at 10 K/ps from 1,900 to 700 K, at no pressure. r²SCAN relaxed the cells to zero pressure, though a cube keeps a shear stress of about 1 GPa, and aged them: it put a vacancy (neutral, and +2) or a proton at each O, or a hydride beside each metal atom, relaxed, undid that and relaxed again, and kept any form that was over 0.04 eV lower with no O–O or metal–metal bond. A wider search can still find lower ones. A sputtered or ALD film isn't made so, and its structure may differ.", "known_errors": "At 34 sites r²SCAN's search was repeated with twice the effort and another seed. Of their 50 lowest barriers, 37 stayed within 0.05 eV. The rest moved by a median of 24%, and three several-fold, mostly as the defect began in another form. At the full cutoff and with opposite finite differences, 12 hops' r²SCAN prefactors moved by 0.08 of a decade (root mean square; 20%), but the harmonic approximation itself wasn't tested. Converged again in cells eight times as large, in r²SCAN at the lower cutoff, 61 barriers moved by 0.10 eV (root mean square; 12% of their mean), and most where the defect rearranges the film widely. Nine more had saddles whose filled level lay over r²SCAN's conduction edge or within 0.3 eV of it, and at least four of those ionised. Even with their electrons kept at the defect, the nine fell by 25% on average (17% in HSE06 at those structures), and two by over 75%. At the same structures, 31 r²SCAN barriers differed in VASP by 0.05 eV (root mean square; 6%). Against the RPA at the same structures, 36 barriers of defects with H were on average 12% lower in r²SCAN, and 7 to 8% in HSE06 and DD-PBE0, while HISS's scattered by 12%. For 24 of bare vacancies, the root mean square difference was 5% in HSE06 and DD-PBE0, 10% in r²SCAN and 14% in HISS.", "lab_check": "We found no measured barrier or rate that is known to be this defect's, so these values are unchecked. Models of films' anneals and transistors' drift that were built on like calculations have missed their tests against measurements.", "cell": {"atoms": "In18 Ga36 Zn18 O99", "side_Å": 12.86, "film's_density_g/cm³": 5.66}, "site": "cell 1, site 142 (InGa2), an O that was chosen at random, apart from its cell's others", "charges": [{"charge": "+1", "start": {"vacant_O_site_in_the_perfect_film": {"its_metals_(and_how_many_O_each_has)": "Ga at 1.90 Å (4 O), Ga at 1.90 Å (4 O), In at 2.17 Å (5 O)", "Bader_charge_e": -1.32, "electron's_potential_energy_over_the_mean_at_O_eV": -0.38}, "hydrogen_is": "H on metal", "hydrogen": [{"nearest_O_Å": 2.462, "its_metals": "Ga at 1.74 Å (3 O), In at 1.90 Å (5 O)", "Bader_charge_e": -0.44}]}, "search": "36 relaxations at neighbouring places, 33 NEBs and 37 saddles", "ionising": "It can give electrons to the conduction band, as it becomes a hydroxyl. In r²SCAN the lowest such way found has its top 1.82 eV over the start. That is only an upper bound, and has no rate, since the band lies well over its true edge at this k-point.", "hops": [{"hop": "from H on metal to a hydroxyl", "saddles_on_the_way": 1, "H_moves_Å": [2.2], "film's_change": {"furthest_move": "In by 0.42 Å", "bonds_broken": "1 In–O", "bonds_made": "1 Ga–O"}, "saddle": {"its_unstable_mode_moves_most": "H", "hydrogen": [{"nearest_O_Å": 1.574, "its_metals": "In at 1.76 Å (3 O)", "Bader_charge_e": -0.05}], "atoms_within_3.5_Å_of_the_moving_H_xyz": "H 0.00 0.00 0.00; O -0.63 0.95 -1.08; In 0.60 0.62 1.53; Zn -2.22 -1.37 0.21; O 2.17 1.16 -1.13; O 0.30 2.68 0.95; O -0.87 -2.68 0.51; Ga 0.85 -2.74 -0.06; O 1.18 -2.00 -1.72; Ga 0.75 1.34 -2.46; Ga -0.96 2.74 -0.46; In 2.84 -0.77 -1.05; O -2.70 0.00 1.62; Zn -2.13 0.43 -2.36; O 2.61 -1.99 0.73; O -3.31 -0.20 -0.97", "imaginary_wavenumber_cm⁻¹": 966}, "end": {"hydrogen_is": "a hydroxyl", "hydrogen": [{"nearest_O_Å": 0.978, "next_O_Å": 2.73, "between_those_O_Å": 2.76, "nearest_O's_metals": "Ga at 2.00 Å (5 O), Zn at 2.10 Å (5 O), Ga at 2.10 Å (5 O)", "Bader_charge_e": 0.51}], "trapped_electrons": {"of_the_highest_filled_level": "In with 3 O has 29% (and gains 0.93 e)"}}, "end_over_the_start_eV": {"r²SCAN": 0.0, "HSE06": -0.13, "DD-PBE0": -0.12, "HISS": -0.05, "HSE06, relaxed": -0.13}, "barrier_eV": {"r²SCAN": 0.97, "HSE06": 0.92, "DD-PBE0": 0.94, "HISS": 1.01, "HSE06, relaxed": 0.92}, "barrier's_range_across_methods": {"eV": 0.1, "percent_of_their_mean": 10}, "zero-point_change_eV": -0.04, "rates": {"100 °C": {"prefactor_THz": 48.0, "log10_of_the_rate_per_second": {"r²SCAN": 0.6, "HSE06": 1.3, "DD-PBE0": 1.0, "HISS": 0.0, "HSE06, relaxed": 1.2}, "range_in_decades": 1.3, "H's_rate_over_D's": 2.3}, "250 °C": {"prefactor_THz": 30.0, "log10_of_the_rate_per_second": {"r²SCAN": 4.2, "HSE06": 4.7, "DD-PBE0": 4.4, "HISS": 3.7, "HSE06, relaxed": 4.6}, "range_in_decades": 1.0, "H's_rate_over_D's": 1.7}, "400 °C": {"prefactor_THz": 25.0, "log10_of_the_rate_per_second": {"r²SCAN": 6.2, "HSE06": 6.5, "DD-PBE0": 6.4, "HISS": 5.8, "HSE06, relaxed": 6.5}, "range_in_decades": 0.7, "H's_rate_over_D's": 1.6}}}, {"hop": "H moves among the metals", "saddles_on_the_way": 1, "H_moves_Å": [2.17], "film's_change": {"furthest_move": "O by 1.53 Å", "move_over_0.5_Å": "10 O, 1 Zn and 1 Ga", "bonds_broken": "3 In–O, 4 Ga–O and 4 Zn–O", "bonds_made": "2 In–O, 5 Ga–O and 3 Zn–O"}, "saddle": {"its_unstable_mode_moves_most": "O", "hydrogen": [{"nearest_O_Å": 2.649, "its_metals": "In at 1.74 Å (4 O)", "Bader_charge_e": -0.34}], "moving_O's_metals": "In at 2.06 Å (5 O), In at 2.09 Å (5 O)", "atoms_within_3.5_Å_of_the_moving_O_xyz": "O 0.00 0.00 0.00; In -2.03 0.28 -0.19; In 0.99 -1.71 0.70; Ga -0.46 0.67 2.46; O -0.30 -1.18 2.49; H -0.31 -2.03 -1.99; In 0.78 -0.84 -2.64; O 2.28 -1.50 -1.05; O -2.09 1.17 1.76; O 1.28 1.43 2.35; O 0.34 1.34 -2.74; O -2.67 -1.50 0.81; O 2.98 1.03 0.41; O -2.03 2.46 -0.74; In 1.79 2.76 0.56", "imaginary_wavenumber_cm⁻¹": 131}, "end": {"hydrogen_is": "H on metal", "hydrogen": [{"nearest_O_Å": 2.656, "its_metals": "In at 1.76 Å (5 O)", "Bader_charge_e": -0.37}]}, "end_over_the_start_eV": {"r²SCAN": 0.85, "HSE06": 0.86, "DD-PBE0": 0.87, "HISS": 0.88, "HSE06, relaxed": 0.87}, "barrier_eV": {"r²SCAN": 1.01, "HSE06": 1.0, "DD-PBE0": 1.01, "HISS": 1.02, "HSE06, relaxed": 1.01}, "barrier's_range_across_methods": {"eV": 0.02, "percent_of_their_mean": 2}, "zero-point_change_eV": -0.03, "rates": {"100 °C": {"prefactor_THz": 1800.0, "log10_of_the_rate_per_second": {"r²SCAN": 1.7, "HSE06": 1.7, "DD-PBE0": 1.6, "HISS": 1.4, "HSE06, relaxed": 1.6}, "range_in_decades": 0.3, "H's_rate_over_D's": 1.0}, "250 °C": {"prefactor_THz": 1900.0, "log10_of_the_rate_per_second": {"r²SCAN": 5.6, "HSE06": 5.6, "DD-PBE0": 5.6, "HISS": 5.4, "HSE06, relaxed": 5.6}, "range_in_decades": 0.2, "H's_rate_over_D's": 1.0}, "400 °C": {"prefactor_THz": 2000.0, "log10_of_the_rate_per_second": {"r²SCAN": 7.8, "HSE06": 7.8, "DD-PBE0": 7.8, "HISS": 7.6, "HSE06, relaxed": 7.7}, "range_in_decades": 0.2, "H's_rate_over_D's": 1.0}}, "notes": ["Its prefactor is unusually large, as the modes are much softer at the saddle. The harmonic rate may be too high."]}, {"hop": "from H on metal to a hydroxyl", "saddles_on_the_way": 2, "H_moves_Å": [2.67], "film's_change": {"furthest_move": "In by 1.25 Å", "move_over_0.5_Å": "1 In, 2 O and 1 Zn", "bonds_broken": "2 In–O, 1 Ga–O and 2 Zn–O", "bonds_made": "1 In–O and 1 Ga–O"}, "saddle": {"its_unstable_mode_moves_most": "H", "hydrogen": [{"nearest_O_Å": 1.444, "next_O_Å": 2.59, "between_those_O_Å": 2.84, "nearest_O's_metals": "Ga at 1.84 Å (5 O), In at 2.18 Å (5 O), In at 2.33 Å (6 O)", "its_metals": "In at 1.86 Å (4 O)", "Bader_charge_e": 0.0}], "atoms_within_3.5_Å_of_the_moving_H_xyz": "H 0.00 0.00 0.00; O 0.97 0.17 1.06; In -1.67 0.65 -0.51; Ga 1.99 -1.32 0.70; O -1.56 1.39 1.53; O 1.39 -1.99 -0.99; In -0.43 0.06 2.73; In 1.53 -0.65 -2.67; O 0.85 1.26 -2.82; Ga -0.45 -2.69 -1.75; O 2.01 2.52 -0.61; O -1.24 3.07 -0.86; In 2.70 1.73 1.23; O -1.97 1.05 -2.64; O 1.40 -2.19 2.31", "imaginary_wavenumber_cm⁻¹": 1137}, "end": {"hydrogen_is": "a hydroxyl", "hydrogen": [{"nearest_O_Å": 0.97, "next_O_Å": 2.33, "between_those_O_Å": 2.7, "nearest_O's_metals": "Ga at 1.91 Å (5 O), In at 2.24 Å (5 O), In at 2.39 Å (6 O)", "Bader_charge_e": 0.59}], "trapped_electrons": {"of_the_highest_filled_level": "In with 3 O has 24% (and gains 0.79 e), Ga with 3 O has 13% (and gains 0.39 e)", "closest_of_those_metals": "In–Ga at 2.86 Å, against 3.58 in the perfect film"}}, "end_over_the_start_eV": {"r²SCAN": 0.19, "HSE06": 0.13, "DD-PBE0": 0.16, "HISS": 0.26, "HSE06, relaxed": 0.13}, "barrier_eV": {"r²SCAN": 1.24, "HSE06": 1.28, "DD-PBE0": 1.34, "HISS": 1.54, "HSE06, relaxed": 1.3}, "barrier's_range_across_methods": {"eV": 0.3, "percent_of_their_mean": 22}, "zero-point_change_eV": -0.09, "rates": {"100 °C": {"prefactor_THz": 2400.0, "log10_of_the_rate_per_second": {"r²SCAN": -1.3, "HSE06": -1.9, "DD-PBE0": -2.7, "HISS": -5.4, "HSE06, relaxed": -2.1}, "range_in_decades": 4.1, "H's_rate_over_D's": 3.1}, "250 °C": {"prefactor_THz": 950.0, "log10_of_the_rate_per_second": {"r²SCAN": 3.1, "HSE06": 2.6, "DD-PBE0": 2.1, "HISS": 0.2, "HSE06, relaxed": 2.5}, "range_in_decades": 2.9, "H's_rate_over_D's": 2.0}, "400 °C": {"prefactor_THz": 660.0, "log10_of_the_rate_per_second": {"r²SCAN": 5.6, "HSE06": 5.2, "DD-PBE0": 4.8, "HISS": 3.3, "HSE06, relaxed": 5.1}, "range_in_decades": 2.2, "H's_rate_over_D's": 1.7}}}]}], "note_on_the_runs": "A run of rough relaxations has up to four, with the time of all and the steps of the longest.", "run_times": ["rough r²SCAN relaxations of a search, in our DFT code, 9 runs (171 atoms): 343 to 625 s each on 8 vCPUs (AMD EPYC).", "rough r²SCAN bands, with their saddles and descents, in our DFT code, 33 runs (171 atoms): 131 to 2,439 s each on 8 vCPUs (AMD EPYC, Intel Xeon).", "r²SCAN saddle search and single point, in our DFT code, 4 runs (171 atoms): 251 to 333 s each on 8 vCPUs (AMD EPYC).", "single points in HSE06, DD-PBE0, HISS, with the search for lower states, in our DFT code, 6 runs (171 atoms): 40 to 54 s each on one H200.", "HSE06 saddle search and single point, in our DFT code, 3 runs (171 atoms): 33 to 34 s each on one H200.", "r²SCAN relaxation and single point, in our DFT code, 3 runs (171 atoms): 219 to 265 s each on 8 vCPUs (AMD EPYC).", "HSE06 relaxation and single point, in our DFT code, 3 runs (171 atoms): 23 to 31 s each on one H200.", "the whole cell's rough r²SCAN force constants, by finite differences, in our DFT code, 4 runs (171 atoms): 210 to 218 s each on one H200."]}